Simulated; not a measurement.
{"material": "C2/m In₂Ge₂O₇(010) on R-3m Sb₂Te₂Se(0001)", "family": "junctions of semiconductors and insulators", "design": {"substrate": "Sb2Te2Se", "film": "In2Ge2O7", "fit": 1}, "method": "One abrupt interface between two stoichiometric slabs in vacuum, at 0 K, with the film strained to the substrate. Indices are on the axes of each space group's standard setting. Each crystal was relaxed beforehand in r²SCAN+rVV10 in VASP. The learned potential PET-MAD ranked its faces and endings, and with D3 chose the arrangement, and but for magnetic metals and some other magnets set the film's thinning and inner displacements and each slab's far face, which DFT holds as they are. r²SCAN+rVV10 in our DFT code (PAW, 480 eV, dipole correction) relaxed up to 6 Å on each side of the interface, and the same atoms of each slab alone, for up to three pairs of endings. The values are those of the pair with the highest work of separation less the cost of its two cuts, which is the potential's less what the bare slabs gain in DFT. Band edges are those of the unstrained bulk crystals in HSE06, plus any spin–orbit shift, lined up by the atoms' potentials in each slab's middle, and followed to the interface along any field there. The spin–orbit shifts of Sb₂Te₂Se are HSE06's own, on that build. They're how far the whole zone's edges move, against the mean potential, when the coupling is turned on. The spin–orbit shifts of In₂Ge₂O₇ are from r²SCAN in VASP.", "check_against_measurements": {"summary": "The valence offsets were compared with published measurements on 103 pairs, whatever face was measured, and the conduction offsets on 40, many of them derived from measured gaps. They were 0.91 and 0.93 eV off (root mean square). Half of the valence offsets were within 0.38 eV, but 19 missed by over 1 eV, and the worst by 3.9 eV. Sorted afterwards, those with a face that is said to be made neutral by a partly filled plane, or with a warning of a field, did no better than predicting no change, and those with a gap of over 6 eV were about 1.2 eV off. The work and the dipole are unchecked. About a fifth of the library was added after this comparison: most of its magnets, ordered alloys and semimetals, every crystal of over 24 atoms, and those with Pr, Nd or a noble gas.", "properties": {"valence offset": {"bar": "missed, with a mean error in a change of 0.92 eV, against a bar of 0.35 and 1.76 for predicting no change", "least_change_taken_as_resolved": "0.95 eV"}, "conduction offset": {"bar": "missed, with a mean error in a change of 0.70 eV, against a bar of 0.35 and 1.42 for predicting no change", "least_change_taken_as_resolved": "0.95 eV"}}}, "known_limit": "Our DFT code often warns that a k-mesh, which is shifted off Γ, lacks the crystal's symmetry. For 107 bulk crystals with that warning, the HSE06 gaps were within 0.1 eV of VASP's. Its effect on the slabs is untested.", "warnings": ["Nothing tests how far the two crystals would react in time, or whether this interface could be grown. Other faces, endings or oxygen contents can give very different values."], "caution": "Some of these results are doubtful; see the notes after them.", "substrate": {"formula": "Sb2Te2Se", "space_group": "R-3m", "lattice_lengths_A": [4.199, 4.199, 30.421], "face": "(0001)", "cells_in_the_ending": 1, "outer_planes_before_relaxing": "Te, Sb at 1.7 Å", "on_the_relaxed_bare_face": "each element's outermost atom lies at a depth of 0.0 Å for Te, 1.7 Å for Sb and 3.5 Å for Se", "hse06_gap_eV": null, "r2scan_rvv10_gap_without_spin_orbit_coupling_eV": 0.17, "spin_orbit_coupling_included": true, "bare_ionisation_energy_eV": null, "bare_electron_affinity_eV": null}, "film": {"formula": "In2Ge2O7", "space_group": "C2/m", "lattice_lengths_A": [6.693, 8.808, 4.938], "face": "(010)", "cells_in_the_ending": 1, "outer_planes_before_relaxing": "InO₂, Ge₂O₃ at 1.7 Å", "on_the_relaxed_bare_face": "each element's outermost atom lies at a depth of 0.0 Å for O, 0.2 Å for In and 1.6 Å for Ge", "note": "The lattice lengths are the unstrained crystal's, and the bare levels the strained film's.", "hse06_gap_eV": 3.87, "r2scan_rvv10_gap_without_spin_orbit_coupling_eV": 2.72, "spin_orbit_coupling_included": true, "bare_ionisation_energy_eV": 8.14, "bare_electron_affinity_eV": 4.27}, "fit": "3 cells of In₂Ge₂O₇(010) on 6 of Sb₂Te₂Se(0001), with [101] along [10-10], in 91.6 Å² and 255 atoms; the film is strained by −1.0% and −4.5% in the plane and +3.7% along its normal", "values": {"valence_offset_eV": null, "conduction_offset_eV": null, "work_of_separation_J_per_m2": 0.47, "shortest_distance_across_A": 2.94, "interface_dipole_eV": 0.9, "alignment": null}, "standard_errors": {}, "definitions": {"valence_offset_eV": "The film's valence edge less the substrate's.", "conduction_offset_eV": "The film's conduction edge less the substrate's.", "work_of_separation_J_per_m2": "The energy to part the interface into two relaxed slabs, with the film still strained.", "shortest_distance_across_A": "The shortest distance between an atom of the substrate and one of the film.", "interface_dipole_eV": "How far joining raises the film's levels against the substrate's, from where a common vacuum level puts them."}, "search": ["the learned potential PET-MAD, with D3's dispersion, relaxed 32 placings, and has a work of separation of 0.43 J/m² for this one", "Sb₂Te₂Se ends, before relaxing and in one cell of its face, in Te, Sb at 1.7 Å", "In₂Ge₂O₇ ends, before relaxing and in one cell of its face, in InO₂, Ge₂O₃ at 1.7 Å"], "other_endings": [], "bonding": "shortest distance across 2.94 Å (In–Te, the film's atom first); contacts within 1.17 times their covalent radii and 0.7 Å of both atoms' shortest: In–Te 3.3 per nm² at 2.94–3.20 Å", "structure": {"cell_A": [[0.0, 7.273, 0.0], [-12.597, 0.0, 0.0], [0.0, 0.0, 64.8]], "symbols": "Te Sb Se Sb Te Te Sb Se Sb Te Te Sb Se Sb Te Te Sb Se Sb Te Te Sb Se Sb Te Te Sb Se Sb Te Te Sb Se Sb Te Te Sb Se Sb Te Te Sb Se Sb Te Te Sb Se Sb Te Te Sb Se Sb Te Te Sb Se Sb Te Te Sb Se Sb Te Te Sb Se Sb Te Te Sb Se Sb Te Te Sb Se Sb Te Te Sb Se Sb Te Te Sb Se Sb Te In O O Ge Ge O O O O O In In O O Ge Ge O O O O O In In O O Ge Ge O O O O O In In O O Ge Ge O O O O O In In O O Ge Ge O O O O O In In O O Ge Ge O O O O O In In O O Ge Ge O O O O O In In O O Ge Ge O O O O O In In O O Ge Ge O O O O O In In O O Ge Ge O O O O O In In O O Ge Ge O O O O O In In O O Ge Ge O O O O O In In O O Ge Ge O O O O O In In O O Ge Ge O O O O O In In O O Ge Ge O O O O O In", "substrate_atoms": 90, "positions_from_the_learned_potential_A": [[-6.29, 3.64, 6.67], [-6.29, 1.21, 8.39], [-8.39, 2.43, 10.19], [-6.3, 3.64, 11.98], [-6.3, 1.21, 13.72], [-8.4, 2.42, 16.83], [-8.4, 0.0, 18.56], [-6.3, 1.21, 20.34], [-8.4, 2.42, 22.12], [-8.4, 0.0, 23.86], [-6.3, 1.21, 26.97], [-8.4, 2.42, 28.7], [-8.32, 0.0, 30.5], [-6.32, 1.12, 32.27], [-8.34, 2.41, 33.86], [-8.39, 7.27, 6.67], [-8.39, 4.85, 8.39], [-10.49, 6.06, 10.19], [-8.4, 7.27, 11.98], [-8.4, 4.85, 13.72], [-10.5, 6.06, 16.83], [-10.5, 3.64, 18.56], [-8.4, 4.85, 20.34], [-10.5, 6.06, 22.12], [-10.5, 3.64, 23.86], [-8.4, 4.85, 26.97], [-10.5, 6.06, 28.7], [-10.56, 3.65, 30.48], [-8.19, 4.87, 32.22], [-10.57, 6.04, 33.88], [-2.09, 3.64, 6.67], [-2.1, 1.21, 8.39], [-4.19, 2.43, 10.19], [-2.1, 3.64, 11.98], [-2.1, 1.21, 13.72], [-4.2, 2.42, 16.83], [-4.2, 0.0, 18.56], [-2.1, 1.21, 20.34], [-4.2, 2.42, 22.12], [-4.2, 0.0, 23.86], [-2.1, 1.21, 26.97], [-4.2, 2.42, 28.7], [-4.13, 7.27, 30.44], [-2.13, 1.28, 32.37], [-4.17, 2.45, 34.06], [-4.19, 7.27, 6.67], [-4.2, 4.85, 8.39], [-6.29, 6.06, 10.19], [-4.2, 7.27, 11.98], [-4.2, 4.85, 13.72], [-6.3, 6.06, 16.83], [-6.3, 3.64, 18.56], [-4.2, 4.85, 20.34], [-6.3, 6.06, 22.12], [-6.3, 3.64, 23.86], [-4.2, 4.85, 26.97], [-6.3, 6.06, 28.7], [-6.36, 3.67, 30.48], [-4.15, 4.87, 32.37], [-6.3, 6.09, 34.08], [-10.49, 3.64, 6.67], [-10.49, 1.21, 8.39], [-12.59, 2.43, 10.19], [-10.5, 3.64, 11.98], [-10.5, 1.21, 13.72], [-0.0, 2.42, 16.83], [-12.6, 0.0, 18.56], [-10.5, 1.21, 20.34], [-0.0, 2.42, 22.12], [-12.6, 0.0, 23.86], [-10.5, 1.21, 26.97], [-12.6, 2.42, 28.7], [-12.59, 0.0, 30.5], [-10.7, 1.23, 32.26], [-12.59, 2.41, 34.12], [-12.59, 7.27, 6.67], [-12.59, 4.85, 8.39], [-2.09, 6.06, 10.19], [-0.0, 7.27, 11.98], [-12.6, 4.85, 13.72], [-2.1, 6.06, 16.83], [-2.1, 3.64, 18.56], [-12.6, 4.85, 20.34], [-2.1, 6.06, 22.12], [-2.1, 3.64, 23.86], [-0.0, 4.85, 26.97], [-2.1, 6.06, 28.7], [-2.16, 3.58, 30.52], [-0.07, 4.78, 32.35], [-2.16, 6.04, 34.1], [-7.4, 1.78, 57.9], [-5.12, 4.74, 58.04], [-5.5, 1.24, 58.13], [-4.68, 1.43, 56.56], [-6.02, 4.54, 56.55], [-7.61, 5.11, 56.88], [-3.73, 2.89, 56.32], [-6.47, 2.84, 56.28], [-5.35, 0.92, 54.99], [-5.18, 5.01, 55.08], [-7.37, 1.71, 54.66], [-9.47, 4.15, 53.65], [-3.05, 2.49, 53.36], [-7.51, 3.37, 53.38], [-6.73, 3.87, 51.88], [-3.85, 2.0, 51.88], [-5.31, 2.89, 51.89], [-6.06, 5.49, 51.88], [-4.45, 0.34, 51.88], [-7.49, 3.38, 50.37], [-3.08, 2.47, 50.37], [-9.48, 4.14, 50.13], [-7.38, 1.71, 49.07], [-5.17, 4.89, 48.82], [-5.39, 0.96, 48.83], [-4.64, 1.44, 47.32], [-5.95, 4.42, 47.31], [-7.41, 5.32, 47.32], [-3.96, 3.07, 47.31], [-6.55, 2.77, 47.31], [-5.39, 0.96, 45.8], [-5.18, 4.89, 45.81], [-7.38, 1.71, 45.56], [-9.48, 4.14, 44.5], [-3.07, 2.47, 44.25], [-7.49, 3.38, 44.26], [-6.73, 3.87, 42.75], [-3.85, 2.0, 42.74], [-5.31, 2.89, 42.75], [-6.06, 5.49, 42.75], [-4.45, 0.34, 42.74], [-7.5, 3.38, 41.25], [-3.07, 2.46, 41.24], [-9.49, 4.13, 41.0], [-7.37, 1.76, 39.96], [-5.14, 4.9, 39.69], [-5.36, 0.89, 39.53], [-4.6, 1.36, 38.02], [-5.91, 4.55, 38.15], [-3.12, 0.59, 37.52], [-4.0, 3.0, 38.26], [-6.86, 3.08, 38.3], [-5.57, 1.23, 36.55], [-5.13, 4.77, 36.57], [-7.48, 1.89, 36.69], [-11.6, 6.63, 57.9], [-9.32, 2.31, 58.04], [-9.7, 6.09, 58.13], [-8.88, 6.28, 56.56], [-10.22, 2.11, 56.55], [-11.81, 2.68, 56.88], [-7.93, 0.47, 56.32], [-10.67, 0.42, 56.28], [-9.55, 5.77, 54.99], [-9.38, 2.59, 55.08], [-11.57, 6.56, 54.66], [-1.08, 1.73, 53.65], [-7.25, 0.06, 53.36], [-11.71, 0.94, 53.38], [-10.93, 1.44, 51.88], [-8.05, 6.84, 51.88], [-9.51, 0.47, 51.89], [-10.26, 3.07, 51.88], [-8.65, 5.19, 51.88], [-11.69, 0.96, 50.37], [-7.28, 0.04, 50.37], [-1.08, 1.71, 50.13], [-11.58, 6.56, 49.07], [-9.37, 2.47, 48.82], [-9.59, 5.81, 48.83], [-8.83, 6.29, 47.32], [-10.14, 2.0, 47.31], [-11.61, 2.89, 47.32], [-8.16, 0.64, 47.31], [-10.75, 0.34, 47.31], [-9.59, 5.81, 45.8], [-9.38, 2.47, 45.81], [-11.58, 6.56, 45.56], [-1.08, 1.71, 44.5], [-7.27, 0.05, 44.25], [-11.69, 0.96, 44.26], [-10.93, 1.44, 42.75], [-8.05, 6.84, 42.74], [-9.51, 0.47, 42.75], [-10.26, 3.07, 42.75], [-8.65, 5.19, 42.74], [-11.72, 0.91, 41.26], [-7.23, 0.11, 41.27], [-1.09, 1.69, 40.98], [-11.57, 6.52, 39.97], [-9.5, 2.52, 39.68], [-9.46, 5.79, 39.74], [-8.73, 6.3, 38.22], [-10.19, 1.95, 38.16], [-7.05, 5.85, 38.11], [-8.25, 0.75, 38.31], [-10.72, 0.25, 38.3], [-9.43, 5.8, 36.7], [-9.48, 2.36, 36.61], [-11.43, 6.34, 36.7], [-3.2, 4.2, 57.9], [-0.92, 7.16, 58.04], [-1.3, 3.67, 58.13], [-0.48, 3.85, 56.56], [-1.83, 6.96, 56.55], [-3.41, 0.26, 56.88], [-12.13, 5.32, 56.32], [-2.27, 5.26, 56.28], [-1.15, 3.35, 54.99], [-0.98, 0.17, 55.08], [-3.18, 4.13, 54.66], [-5.28, 6.58, 53.65], [-11.45, 4.91, 53.36], [-3.31, 5.79, 53.38], [-2.54, 6.29, 51.88], [-12.24, 4.42, 51.88], [-1.11, 5.32, 51.89], [-1.86, 0.64, 51.88], [-0.25, 2.77, 51.88], [-3.29, 5.81, 50.37], [-11.47, 4.89, 50.37], [-5.28, 6.56, 50.13], [-3.18, 4.14, 49.07], [-0.97, 0.05, 48.82], [-1.19, 3.38, 48.83], [-0.44, 3.87, 47.32], [-1.75, 6.84, 47.31], [-3.21, 0.47, 47.32], [-12.36, 5.49, 47.31], [-2.35, 5.19, 47.31], [-1.19, 3.38, 45.8], [-0.98, 0.04, 45.81], [-3.18, 4.14, 45.56], [-5.28, 6.56, 44.5], [-11.47, 4.89, 44.25], [-3.29, 5.81, 44.26], [-2.54, 6.29, 42.75], [-12.24, 4.42, 42.74], [-1.11, 5.32, 42.75], [-1.86, 0.64, 42.75], [-0.25, 2.77, 42.74], [-3.28, 5.84, 41.22], [-11.47, 4.89, 41.25], [-5.28, 6.57, 40.98], [-3.17, 4.15, 39.97], [-0.97, 0.11, 39.53], [-1.23, 3.32, 39.62], [-0.41, 3.69, 38.11], [-1.73, 6.93, 38.01], [-11.85, 2.45, 37.92], [-12.12, 5.19, 38.32], [-2.46, 5.35, 38.27], [-1.26, 3.57, 36.56], [-0.75, 7.02, 36.55], [-3.19, 4.16, 36.65]], "relaxed_positions_A": [[-6.29, 3.64, 6.67], [-6.29, 1.21, 8.39], [-8.39, 2.43, 10.19], [-6.3, 3.64, 11.98], [-6.3, 1.21, 13.72], [-8.4, 2.42, 16.83], [-8.4, 0.0, 18.56], [-6.3, 1.21, 20.34], [-8.4, 2.42, 22.12], [-8.4, 0.0, 23.86], [-6.3, 1.21, 26.97], [-8.4, 2.42, 28.7], [-8.32, 0.01, 30.52], [-6.34, 1.1, 32.27], [-8.36, 2.39, 33.87], [-8.39, 7.27, 6.67], [-8.39, 4.85, 8.39], [-10.49, 6.06, 10.19], [-8.4, 7.27, 11.98], [-8.4, 4.85, 13.72], [-10.5, 6.06, 16.83], [-10.5, 3.64, 18.56], [-8.4, 4.85, 20.34], [-10.5, 6.06, 22.12], [-10.5, 3.64, 23.86], [-8.4, 4.85, 26.97], [-10.5, 6.06, 28.7], [-10.55, 3.65, 30.48], [-8.2, 4.85, 32.19], [-10.55, 6.04, 33.9], [-2.09, 3.64, 6.67], [-2.1, 1.21, 8.39], [-4.19, 2.43, 10.19], [-2.1, 3.64, 11.98], [-2.1, 1.21, 13.72], [-4.2, 2.42, 16.83], [-4.2, 0.0, 18.56], [-2.1, 1.21, 20.34], [-4.2, 2.42, 22.12], [-4.2, 0.0, 23.86], [-2.1, 1.21, 26.97], [-4.2, 2.42, 28.7], [-4.14, 7.26, 30.44], [-2.13, 1.29, 32.37], [-4.17, 2.45, 34.1], [-4.19, 7.27, 6.67], [-4.2, 4.85, 8.39], [-6.29, 6.06, 10.19], [-4.2, 7.27, 11.98], [-4.2, 4.85, 13.72], [-6.3, 6.06, 16.83], [-6.3, 3.64, 18.56], [-4.2, 4.85, 20.34], [-6.3, 6.06, 22.12], [-6.3, 3.64, 23.86], [-4.2, 4.85, 26.97], [-6.3, 6.06, 28.7], [-6.35, 3.65, 30.49], [-4.15, 4.86, 32.39], [-6.31, 6.06, 34.1], [-10.49, 3.64, 6.67], [-10.49, 1.21, 8.39], [-12.59, 2.43, 10.19], [-10.5, 3.64, 11.98], [-10.5, 1.21, 13.72], [0.0, 2.42, 16.83], [-12.6, 0.0, 18.56], [-10.5, 1.21, 20.34], [0.0, 2.42, 22.12], [-12.6, 0.0, 23.86], [-10.5, 1.21, 26.97], [-12.6, 2.42, 28.7], [-12.6, 0.0, 30.51], [-10.71, 1.23, 32.24], [-12.6, 2.4, 34.14], [-12.59, 7.27, 6.67], [-12.59, 4.85, 8.39], [-2.09, 6.06, 10.19], [0.0, 7.27, 11.98], [-12.6, 4.85, 13.72], [-2.1, 6.06, 16.83], [-2.1, 3.64, 18.56], [-12.6, 4.85, 20.34], [-2.1, 6.06, 22.12], [-2.1, 3.64, 23.86], [0.0, 4.85, 26.97], [-2.1, 6.06, 28.7], [-2.14, 3.58, 30.52], [-0.07, 4.8, 32.36], [-2.16, 6.06, 34.13], [-7.4, 1.78, 57.89], [-5.12, 4.74, 58.04], [-5.49, 1.25, 58.12], [-4.68, 1.43, 56.55], [-6.02, 4.54, 56.54], [-7.61, 5.11, 56.87], [-3.72, 2.89, 56.32], [-6.46, 2.84, 56.28], [-5.35, 0.93, 54.98], [-5.18, 5.02, 55.07], [-7.37, 1.71, 54.65], [-9.47, 4.16, 53.65], [-3.05, 2.49, 53.36], [-7.5, 3.37, 53.38], [-6.73, 3.87, 51.88], [-3.84, 2.0, 51.88], [-5.31, 2.89, 51.88], [-6.06, 5.5, 51.88], [-4.45, 0.35, 51.88], [-7.49, 3.39, 50.36], [-3.07, 2.47, 50.37], [-9.48, 4.14, 50.12], [-7.38, 1.72, 49.06], [-5.17, 4.9, 48.81], [-5.39, 0.96, 48.83], [-4.63, 1.45, 47.31], [-5.94, 4.42, 47.31], [-7.41, 5.32, 47.32], [-3.96, 3.07, 47.31], [-6.55, 2.77, 47.31], [-5.39, 0.96, 45.79], [-5.17, 4.9, 45.8], [-7.38, 1.72, 45.55], [-9.48, 4.14, 44.5], [-3.07, 2.47, 44.25], [-7.49, 3.39, 44.26], [-6.73, 3.87, 42.74], [-3.84, 2.0, 42.74], [-5.31, 2.89, 42.75], [-6.06, 5.5, 42.74], [-4.45, 0.35, 42.74], [-7.5, 3.38, 41.24], [-3.06, 2.47, 41.24], [-9.48, 4.14, 41.0], [-7.37, 1.76, 39.95], [-5.13, 4.89, 39.69], [-5.34, 0.9, 39.53], [-4.59, 1.36, 38.01], [-5.92, 4.56, 38.15], [-3.14, 0.54, 37.5], [-3.95, 2.98, 38.26], [-6.85, 3.08, 38.3], [-5.57, 1.23, 36.55], [-5.13, 4.76, 36.58], [-7.49, 1.91, 36.68], [-11.6, 6.63, 57.89], [-9.32, 2.32, 58.04], [-9.69, 6.09, 58.12], [-8.88, 6.28, 56.55], [-10.22, 2.12, 56.54], [-11.81, 2.69, 56.87], [-7.92, 0.47, 56.32], [-10.66, 0.42, 56.28], [-9.55, 5.78, 54.98], [-9.38, 2.59, 55.07], [-11.57, 6.56, 54.65], [-1.07, 1.73, 53.65], [-7.25, 0.07, 53.36], [-11.7, 0.95, 53.38], [-10.93, 1.45, 51.88], [-8.04, 6.85, 51.88], [-9.51, 0.47, 51.88], [-10.26, 3.07, 51.88], [-8.65, 5.19, 51.88], [-11.68, 0.96, 50.36], [-7.27, 0.05, 50.37], [-1.08, 1.72, 50.12], [-11.58, 6.57, 49.06], [-9.37, 2.47, 48.81], [-9.59, 5.81, 48.83], [-8.83, 6.29, 47.31], [-10.14, 2.0, 47.31], [-11.61, 2.89, 47.32], [-8.16, 0.65, 47.31], [-10.75, 0.35, 47.31], [-9.59, 5.81, 45.79], [-9.37, 2.47, 45.8], [-11.58, 6.57, 45.55], [-1.08, 1.72, 44.5], [-7.27, 0.05, 44.25], [-11.69, 0.96, 44.26], [-10.93, 1.45, 42.74], [-8.04, 6.85, 42.74], [-9.51, 0.47, 42.75], [-10.26, 3.07, 42.74], [-8.65, 5.19, 42.74], [-11.72, 0.91, 41.26], [-7.22, 0.12, 41.27], [-1.08, 1.7, 40.97], [-11.58, 6.53, 39.96], [-9.51, 2.52, 39.69], [-9.45, 5.8, 39.74], [-8.72, 6.31, 38.22], [-10.21, 1.96, 38.17], [-7.04, 5.86, 38.15], [-8.24, 0.76, 38.3], [-10.72, 0.26, 38.29], [-9.42, 5.81, 36.7], [-9.49, 2.4, 36.63], [-11.42, 6.35, 36.69], [-3.2, 4.21, 57.89], [-0.92, 7.17, 58.04], [-1.29, 3.67, 58.12], [-0.48, 3.86, 56.55], [-1.82, 6.97, 56.54], [-3.41, 0.26, 56.87], [-12.12, 5.32, 56.32], [-2.26, 5.27, 56.28], [-1.15, 3.35, 54.98], [-0.98, 0.17, 55.07], [-3.17, 4.14, 54.65], [-5.27, 6.58, 53.65], [-11.45, 4.92, 53.36], [-3.31, 5.8, 53.38], [-2.53, 6.29, 51.88], [-12.24, 4.42, 51.88], [-1.11, 5.32, 51.88], [-1.86, 0.65, 51.88], [-0.25, 2.77, 51.88], [-3.29, 5.81, 50.36], [-11.47, 4.9, 50.37], [-5.28, 6.57, 50.12], [-3.18, 4.14, 49.06], [-0.97, 0.05, 48.81], [-1.19, 3.39, 48.83], [-0.43, 3.87, 47.31], [-1.74, 6.85, 47.31], [-3.21, 0.47, 47.32], [-12.36, 5.5, 47.31], [-2.35, 5.19, 47.31], [-1.19, 3.39, 45.79], [-0.97, 0.05, 45.8], [-3.18, 4.14, 45.55], [-5.28, 6.57, 44.5], [-11.47, 4.9, 44.25], [-3.29, 5.81, 44.26], [-2.53, 6.29, 42.74], [-12.24, 4.42, 42.74], [-1.11, 5.32, 42.75], [-1.86, 0.65, 42.74], [-0.25, 2.77, 42.74], [-3.27, 5.84, 41.22], [-11.47, 4.9, 41.25], [-5.28, 6.57, 40.97], [-3.16, 4.15, 39.97], [-0.99, 0.11, 39.53], [-1.21, 3.34, 39.64], [-0.42, 3.71, 38.11], [-1.73, 6.92, 38.0], [-11.87, 2.44, 37.96], [-12.11, 5.2, 38.31], [-2.43, 5.32, 38.25], [-1.24, 3.57, 36.55], [-0.75, 7.03, 36.54], [-3.19, 4.15, 36.64]], "largest_force_eV_per_A": 0.056}, "notes_on_the_results": {"warnings": ["Over the whole zone, and with spin–orbit coupling, HSE06 leaves Sb₂Te₂Se next to no gap, so it has no band edges to line up."], "why_null": "Values of hse06_gap_eV, bare_ionisation_energy_eV, bare_electron_affinity_eV, valence_offset_eV, conduction_offset_eV and alignment that aren't known to be sound are left out."}, "run_times": ["structure search with the learned potential PET-MAD and D3 (255 atoms): 849 s on 16 vCPUs (AMD EPYC).", "r²SCAN+rVV10 potentials and edges of a bulk crystal in our DFT code, 2 runs (5 to 11 atoms): 6 to 9 s each on 16 vCPUs (AMD EPYC).", "HSE06 band edges of a bulk crystal in our DFT code, 2 runs (5 to 11 atoms): 10 to 14 s each on 16 vCPUs (AMD EPYC, Intel Xeon).", "r²SCAN+rVV10 relaxation of a slab in our DFT code, 3 runs (90 to 255 atoms): 38 to 1,626 s each on 16 vCPUs (AMD EPYC, Intel Xeon).", "r²SCAN+rVV10 single point of a slab in our DFT code (255 atoms): 328 s on 60 vCPUs (AMD EPYC).", "r²SCAN+rVV10 single point of a slab in our DFT code, 2 runs (90 to 165 atoms): 75 to 262 s each on 16 vCPUs (AMD EPYC, Intel Xeon).", "HSE06 band edges of Sb₂Te₂Se, at listed points and over the zone, in our DFT code (5 atoms): 17 s on 16 vCPUs (AMD EPYC).", "HSE06 band edges of Sb₂Te₂Se over the zone, without and with spin–orbit coupling, each started from r²SCAN, in our DFT code (5 atoms): 66 s on 16 vCPUs (Intel Xeon).", "HSE06 band edges of In₂Ge₂O₇, at listed points and over the zone, in our DFT code (11 atoms): 20 s on 16 vCPUs (Intel Xeon)."]}